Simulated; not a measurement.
{"series": "A vacancy at the 1/2⟨110⟩ edge dislocation in fcc elements", "what_changes": "the host", "about": "These values are gathered from the members' own records, and the series may have further members that aren't given here. A pair of members is compared in the methods that have both. The methods disagree on it if two put it in opposite orders, each by more than any stated margin, and it's otherwise too close to tell if one is within that margin. Signs are counted likewise. A percentage is null where the mean size is within the margin. Agreement between methods doesn't show that they're right.", "quantities": [{"quantity": "the binding energy at the best place found, in eV (positive for attraction)", "methods_and_checks": ["Plane-wave PAW DFT, on periodic arrays of dislocations 1 to 4 nm apart. PBEsol relaxed the structures, or RPBE those of Fe, Co and Ni, and the other methods are single points. This kind of calculation narrowly missed its check against measurements. r²SCAN gave 9 of 13 bindings within a factor of 1.5 (median error 18%), while H in Al, N in Fe, O in Ta and Ag in Al were 36 to 70% too weak. Differences between like cases had 13 of 16 signs right, but a median error of 53%, where 50% was allowed. That covers only the hosts Al, Fe, Ni, Cu, Ag, Ta and W."], "members": [{"member": "Al", "RPBE": 0.2}, {"member": "Ni"}, {"member": "Cu"}, {"member": "Rh"}, {"member": "Pd"}, {"member": "Ag", "RPBE": 0.17}, {"member": "Ir"}, {"member": "Pt", "PBEsol": 0.12, "r²SCAN": 0.05, "RPBE": 0.08}, {"member": "Au", "PBEsol": 0.09, "r²SCAN": 0.05, "RPBE": 0.02}]}]}